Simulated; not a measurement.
{"series": "Thermal ALD from Ru3(CO)12 and Al(N(CH3)2)3 and then H2", "what_changes": "the film or its face", "about": "These values are gathered from the members' own records, and the series may have further members that aren't given here. A pair of members is compared in the methods that have both. The methods disagree on it if two put it in opposite orders, each by more than any stated margin, and it's otherwise too close to tell if one is within that margin. Signs are counted likewise. A percentage is null where the mean size is within the margin. Agreement between methods doesn't show that they're right.", "quantities": [{"quantity": "the lowest temperature at which the precursor by itself goes on depositing its metal, or a carbide, nitride, oxide or phosphide of it, in K", "methods_and_checks": ["Our own mean-field simulations of thermal ALD on one face of the film, every 25 °C from 50 to 650 °C, with rate constants from plane-wave DFT: rev-vdW-DF2's structures and vibrations, and each functional's single points. Doses are 10 Pa of the precursor for 2 s and 100 Pa of each co-reactant for 10 s. optB88-vdW is close kin to rev-vdW-DF2, and RPBE has no dispersion, which can give a molecule a false barrier to landing. The model has only the film's own surface and buries free carbon only where a quantity says so, so it can miss the decomposition that ends a real window. It assumes that by-products never return, so that an uphill cycle can run, that a dose of Si or B limits itself, and that just one layer of a compound film can react in a cycle, and mixes freely. It also assumes that H and a co-reactant's own species don't crowd the precursor's, though in DFT's layers they do. Many windows rest on that, so a note gives rev-vdW-DF2's value with shared crowding where it differs. Each cycle has its own list of steps, whose choice can change a carbon-bearing precursor's growth hundreds of times, and decide whether there is any. A full layer can jam, since a step's products need their whole size in it, which can give a false lack of growth. Growth can be very sensitive to those sizes: making one residue 7% smaller cut one cycle's a hundredfold, and giving fragments that differ only in H their own sizes, in place of one, moved some onsets by over 200 K, in several functionals alike. Growth counts as the film's where it's near its composition, the precursor doesn't go on depositing with its residues, and no one foreign solid stays favoured, with over one atom a nm² of its foreign elements on the face, through all the doses (in unlimited growth, the precursor's) of the last cycle, or of most of the last ones where they swing. One usually is after some dose, so a real film may be impure. Growth doesn't count as self-limited where a longer dose of the precursor, or of a co-reactant with Al or Zn, was found to raise the deposit steeply, to several layers. All four functionals put every checked deposition from a halide, a carbonyl or RuO4 too far uphill, by about half of its enthalpy's mean size, so a lack of growth, or etching, may be false even where they agree. This model missed our pass mark against published processes (70% of each outcome right, and temperatures within 50 K, better than guessing their median and 75% in order). So did an earlier version, whose cases guided its changes. It ran at its own doses, on flat faces, and is fitted to no case, but wasn't built blind to any. Growth counted, self-limited or not, at any temperature that the paper tried, unless one foreign solid stayed favoured. The figures are rev-vdW-DF2's. Its new cases are too few for a pass. Of 6 processes that grew the metal, it grew it in 3, but all of those are just old cases with one more dose. In 6 that grew an oxide or a nitride, it grew no metal, but nothing else either. For 7 precursors, its temperatures of decomposition were a mean 219 K from the published ones (42% of the absolute temperature; +162 K with its sign), or 120 K (23%; +40 K) if their carbon can become graphite, against 85 K for guessing their median. Many of the published ones are only upper bounds, and one is disputed. On the old cases, which are no test of the changes, it grew the metal in 19 of the 24 that did (RPBE in 4, and rev-vdW-DF2 in 2 if every adsorbate crowds every other), and wrongly in 3 of the 11 that didn't. It was off by 78 K (16%; +58 K) in 18 lowest reported temperatures of growth, against 47 K for guessing, and by 267 K (50%; +255 K) in 8 of decomposition, or 126 K (24%; +37 K) with graphite, against 86 K. Temperatures outside 50 to 650 °C count as those ends, and without graphite 9 of the 15 precursors didn't decompose below 650 °C. Most of the processes that grew the metal burn the ligands of Ru, Rh or Ir, and none confirms the model's growth from a chloride, or of a silicide or an aluminide. The model also missed our pass mark on published processes for Co, Cu, Ni, Pt, W and four nitrides, with no silicide or aluminide among them. They were listed beforehand, but the model was then changed after runs on closely related cycles, and a few weren't calculated. In rev-vdW-DF2 it grew the metal in 13 of 15 that did (7 if every adsorbate crowds every other, and 4 in RPBE), though two of those were only a Cu precursor's own decomposition. The count stayed at 13 until more of nitrogen's steps were added, which made it 14, but that came after these results had been seen, so the gain is no test. It grew the metal in just 2 of 12 more that had been set aside as poorer tests. It grew a conducting nitride in 2 of 10 that did, and only from 450 °C. Of 28 that gave an oxide, another nitride or nothing, it wrongly grew the conductor in 11 (4 with that crowding), and nothing in 14. With O₂ or O₃ as the only co-reactant, all 12 processes of Co, Cu, Ni and W really gave oxides, but it gave the metal in 7. It was off by a mean 122 K (23% of the absolute temperature; +89 K with its sign) in 11 lowest reported temperatures of growth, most of all on the nitrides, against 79 K for guessing their median. In 11 temperatures of decomposition, many only bounds and none on Cu or Ni, it was off by 264 K (51%; +264 K), or 135 K (26%; +84 K) with graphite, against 66 K. Those figures count as 650 °C the 2 that didn't grow below that, and the 7 that didn't decompose (1 with graphite)."], "members": [{"member": "RuAl(100)", "note": "Any metal from the precursor by itself grows at this compound face's rates, though it would soon cover the face, so such growth may be false. The precursor's carbon has no sink in the model's main runs, so any that stays shuts the face, and limits the growth by assumption. A lack of deposition by the precursor alone, or a window's upper end, is therefore no sign that it's stable. In the other limit, if its carbon can also become graphite with no barrier, which may be too easy, the precursor alone first goes on depositing at 425 °C in rev-vdW-DF2. Only bare C atoms and chains become graphite, so any other fragments can jam the face, and delay that by over 100 K.", "rev-vdW-DF2": 698.0, "r²SCAN+rVV10": 773.0, "optB88-vdW": 698.0, "RPBE": 798.0}, {"member": "RuAl(110)", "note": "Perhaps lower in RPBE. Any metal from the precursor by itself grows at this compound face's rates, though it would soon cover the face, so such growth may be false. The precursor's carbon has no sink in the model's main runs, so any that stays shuts the face, and limits the growth by assumption. A lack of deposition by the precursor alone, or a window's upper end, is therefore no sign that it's stable. In the other limit, if its carbon can also become graphite with no barrier, which may be too easy, the precursor alone first goes on depositing at 150 °C in rev-vdW-DF2. Only bare C atoms and chains become graphite, so any other fragments can jam the face, and delay that by over 100 K.", "rev-vdW-DF2": 423.0, "r²SCAN+rVV10": 473.0, "optB88-vdW": 398.0, "RPBE": 323.0}], "agreement": {"margin": 25.0, "all methods but RPBE": {"on_each_member's_sign": {"agree": 2, "disagree": 0}, "on_each_pair's_order": {"agree": 1, "disagree": 0}}, "all methods": {"on_each_member's_sign": {"agree": 2, "disagree": 0}, "on_each_pair's_order": {"agree": 1, "disagree": 0}}, "r²SCAN+rVV10 against rev-vdW-DF2": {"on_each_member's_sign": {"agree": 2, "disagree": 0}, "on_each_pair's_order": {"agree": 1, "disagree": 0}, "mean_difference": 62.5, "mean_absolute_difference_as_percent_of_the_mean_size": 11.2, "mean_absolute_difference_in_changes_between_members_as_percent_of_their_mean_size": 9.1}, "optB88-vdW against rev-vdW-DF2": {"on_each_member's_sign": {"agree": 2, "disagree": 0}, "on_each_pair's_order": {"agree": 1, "disagree": 0}, "mean_difference": -12.5, "mean_absolute_difference_as_percent_of_the_mean_size": 2.2, "mean_absolute_difference_in_changes_between_members_as_percent_of_their_mean_size": 9.1}, "RPBE against rev-vdW-DF2": {"on_each_member's_sign": {"agree": 2, "disagree": 0}, "on_each_pair's_order": {"agree": 1, "disagree": 0}, "mean_difference": 0.0, "mean_absolute_difference_as_percent_of_the_mean_size": 17.8, "mean_absolute_difference_in_changes_between_members_as_percent_of_their_mean_size": 72.7}}}, {"quantity": "the lowest temperature at which the precursor by itself goes on depositing if its carbon can also become graphite with no barrier, in K", "methods_and_checks": ["Our own mean-field simulations of thermal ALD on one face of the film, every 25 °C from 50 to 650 °C, with rate constants from plane-wave DFT: rev-vdW-DF2's structures and vibrations, and each functional's single points. Doses are 10 Pa of the precursor for 2 s and 100 Pa of each co-reactant for 10 s. optB88-vdW is close kin to rev-vdW-DF2, and RPBE has no dispersion, which can give a molecule a false barrier to landing. The model has only the film's own surface and buries free carbon only where a quantity says so, so it can miss the decomposition that ends a real window. It assumes that by-products never return, so that an uphill cycle can run, that a dose of Si or B limits itself, and that just one layer of a compound film can react in a cycle, and mixes freely. It also assumes that H and a co-reactant's own species don't crowd the precursor's, though in DFT's layers they do. Many windows rest on that, so a note gives rev-vdW-DF2's value with shared crowding where it differs. Each cycle has its own list of steps, whose choice can change a carbon-bearing precursor's growth hundreds of times, and decide whether there is any. A full layer can jam, since a step's products need their whole size in it, which can give a false lack of growth. Growth can be very sensitive to those sizes: making one residue 7% smaller cut one cycle's a hundredfold, and giving fragments that differ only in H their own sizes, in place of one, moved some onsets by over 200 K, in several functionals alike. Growth counts as the film's where it's near its composition, the precursor doesn't go on depositing with its residues, and no one foreign solid stays favoured, with over one atom a nm² of its foreign elements on the face, through all the doses (in unlimited growth, the precursor's) of the last cycle, or of most of the last ones where they swing. One usually is after some dose, so a real film may be impure. Growth doesn't count as self-limited where a longer dose of the precursor, or of a co-reactant with Al or Zn, was found to raise the deposit steeply, to several layers. All four functionals put every checked deposition from a halide, a carbonyl or RuO4 too far uphill, by about half of its enthalpy's mean size, so a lack of growth, or etching, may be false even where they agree. This model missed our pass mark against published processes (70% of each outcome right, and temperatures within 50 K, better than guessing their median and 75% in order). So did an earlier version, whose cases guided its changes. It ran at its own doses, on flat faces, and is fitted to no case, but wasn't built blind to any. Growth counted, self-limited or not, at any temperature that the paper tried, unless one foreign solid stayed favoured. The figures are rev-vdW-DF2's. Its new cases are too few for a pass. Of 6 processes that grew the metal, it grew it in 3, but all of those are just old cases with one more dose. In 6 that grew an oxide or a nitride, it grew no metal, but nothing else either. For 7 precursors, its temperatures of decomposition were a mean 219 K from the published ones (42% of the absolute temperature; +162 K with its sign), or 120 K (23%; +40 K) if their carbon can become graphite, against 85 K for guessing their median. Many of the published ones are only upper bounds, and one is disputed. On the old cases, which are no test of the changes, it grew the metal in 19 of the 24 that did (RPBE in 4, and rev-vdW-DF2 in 2 if every adsorbate crowds every other), and wrongly in 3 of the 11 that didn't. It was off by 78 K (16%; +58 K) in 18 lowest reported temperatures of growth, against 47 K for guessing, and by 267 K (50%; +255 K) in 8 of decomposition, or 126 K (24%; +37 K) with graphite, against 86 K. Temperatures outside 50 to 650 °C count as those ends, and without graphite 9 of the 15 precursors didn't decompose below 650 °C. Most of the processes that grew the metal burn the ligands of Ru, Rh or Ir, and none confirms the model's growth from a chloride, or of a silicide or an aluminide. The model also missed our pass mark on published processes for Co, Cu, Ni, Pt, W and four nitrides, with no silicide or aluminide among them. They were listed beforehand, but the model was then changed after runs on closely related cycles, and a few weren't calculated. In rev-vdW-DF2 it grew the metal in 13 of 15 that did (7 if every adsorbate crowds every other, and 4 in RPBE), though two of those were only a Cu precursor's own decomposition. The count stayed at 13 until more of nitrogen's steps were added, which made it 14, but that came after these results had been seen, so the gain is no test. It grew the metal in just 2 of 12 more that had been set aside as poorer tests. It grew a conducting nitride in 2 of 10 that did, and only from 450 °C. Of 28 that gave an oxide, another nitride or nothing, it wrongly grew the conductor in 11 (4 with that crowding), and nothing in 14. With O₂ or O₃ as the only co-reactant, all 12 processes of Co, Cu, Ni and W really gave oxides, but it gave the metal in 7. It was off by a mean 122 K (23% of the absolute temperature; +89 K with its sign) in 11 lowest reported temperatures of growth, most of all on the nitrides, against 79 K for guessing their median. In 11 temperatures of decomposition, many only bounds and none on Cu or Ni, it was off by 264 K (51%; +264 K), or 135 K (26%; +84 K) with graphite, against 66 K. Those figures count as 650 °C the 2 that didn't grow below that, and the 7 that didn't decompose (1 with graphite)."], "members": [{"member": "RuAl(100)", "note": "Any metal from the precursor by itself grows at this compound face's rates, though it would soon cover the face, so such growth may be false. The precursor's carbon has no sink in the model's main runs, so any that stays shuts the face, and limits the growth by assumption. A lack of deposition by the precursor alone, or a window's upper end, is therefore no sign that it's stable. In the other limit, if its carbon can also become graphite with no barrier, which may be too easy, the precursor alone first goes on depositing at 425 °C in rev-vdW-DF2. Only bare C atoms and chains become graphite, so any other fragments can jam the face, and delay that by over 100 K.", "rev-vdW-DF2": 698.0, "r²SCAN+rVV10": 773.0, "optB88-vdW": 698.0, "RPBE": 798.0}, {"member": "RuAl(110)", "note": "Perhaps lower in RPBE. Any metal from the precursor by itself grows at this compound face's rates, though it would soon cover the face, so such growth may be false. The precursor's carbon has no sink in the model's main runs, so any that stays shuts the face, and limits the growth by assumption. A lack of deposition by the precursor alone, or a window's upper end, is therefore no sign that it's stable. In the other limit, if its carbon can also become graphite with no barrier, which may be too easy, the precursor alone first goes on depositing at 150 °C in rev-vdW-DF2. Only bare C atoms and chains become graphite, so any other fragments can jam the face, and delay that by over 100 K.", "rev-vdW-DF2": 423.0, "r²SCAN+rVV10": 473.0, "optB88-vdW": 398.0, "RPBE": 323.0}], "agreement": {"margin": 25.0, "all methods but RPBE": {"on_each_member's_sign": {"agree": 2, "disagree": 0}, "on_each_pair's_order": {"agree": 1, "disagree": 0}}, "all methods": {"on_each_member's_sign": {"agree": 2, "disagree": 0}, "on_each_pair's_order": {"agree": 1, "disagree": 0}}, "r²SCAN+rVV10 against rev-vdW-DF2": {"on_each_member's_sign": {"agree": 2, "disagree": 0}, "on_each_pair's_order": {"agree": 1, "disagree": 0}, "mean_difference": 62.5, "mean_absolute_difference_as_percent_of_the_mean_size": 11.2, "mean_absolute_difference_in_changes_between_members_as_percent_of_their_mean_size": 9.1}, "optB88-vdW against rev-vdW-DF2": {"on_each_member's_sign": {"agree": 2, "disagree": 0}, "on_each_pair's_order": {"agree": 1, "disagree": 0}, "mean_difference": -12.5, "mean_absolute_difference_as_percent_of_the_mean_size": 2.2, "mean_absolute_difference_in_changes_between_members_as_percent_of_their_mean_size": 9.1}, "RPBE against rev-vdW-DF2": {"on_each_member's_sign": {"agree": 2, "disagree": 0}, "on_each_pair's_order": {"agree": 1, "disagree": 0}, "mean_difference": 0.0, "mean_absolute_difference_as_percent_of_the_mean_size": 17.8, "mean_absolute_difference_in_changes_between_members_as_percent_of_their_mean_size": 72.7}}}, {"quantity": "the width of the film's window of self-limited growth up to 400 °C, in K (25 for each temperature in it)", "methods_and_checks": ["Our own mean-field simulations of thermal ALD on one face of the film, every 25 °C from 50 to 650 °C, with rate constants from plane-wave DFT: rev-vdW-DF2's structures and vibrations, and each functional's single points. Doses are 10 Pa of the precursor for 2 s and 100 Pa of each co-reactant for 10 s. optB88-vdW is close kin to rev-vdW-DF2, and RPBE has no dispersion, which can give a molecule a false barrier to landing. The model has only the film's own surface and buries free carbon only where a quantity says so, so it can miss the decomposition that ends a real window. It assumes that by-products never return, so that an uphill cycle can run, that a dose of Si or B limits itself, and that just one layer of a compound film can react in a cycle, and mixes freely. It also assumes that H and a co-reactant's own species don't crowd the precursor's, though in DFT's layers they do. Many windows rest on that, so a note gives rev-vdW-DF2's value with shared crowding where it differs. Each cycle has its own list of steps, whose choice can change a carbon-bearing precursor's growth hundreds of times, and decide whether there is any. A full layer can jam, since a step's products need their whole size in it, which can give a false lack of growth. Growth can be very sensitive to those sizes: making one residue 7% smaller cut one cycle's a hundredfold, and giving fragments that differ only in H their own sizes, in place of one, moved some onsets by over 200 K, in several functionals alike. Growth counts as the film's where it's near its composition, the precursor doesn't go on depositing with its residues, and no one foreign solid stays favoured, with over one atom a nm² of its foreign elements on the face, through all the doses (in unlimited growth, the precursor's) of the last cycle, or of most of the last ones where they swing. One usually is after some dose, so a real film may be impure. Growth doesn't count as self-limited where a longer dose of the precursor, or of a co-reactant with Al or Zn, was found to raise the deposit steeply, to several layers. All four functionals put every checked deposition from a halide, a carbonyl or RuO4 too far uphill, by about half of its enthalpy's mean size, so a lack of growth, or etching, may be false even where they agree. This model missed our pass mark against published processes (70% of each outcome right, and temperatures within 50 K, better than guessing their median and 75% in order). So did an earlier version, whose cases guided its changes. It ran at its own doses, on flat faces, and is fitted to no case, but wasn't built blind to any. Growth counted, self-limited or not, at any temperature that the paper tried, unless one foreign solid stayed favoured. The figures are rev-vdW-DF2's. Its new cases are too few for a pass. Of 6 processes that grew the metal, it grew it in 3, but all of those are just old cases with one more dose. In 6 that grew an oxide or a nitride, it grew no metal, but nothing else either. For 7 precursors, its temperatures of decomposition were a mean 219 K from the published ones (42% of the absolute temperature; +162 K with its sign), or 120 K (23%; +40 K) if their carbon can become graphite, against 85 K for guessing their median. Many of the published ones are only upper bounds, and one is disputed. On the old cases, which are no test of the changes, it grew the metal in 19 of the 24 that did (RPBE in 4, and rev-vdW-DF2 in 2 if every adsorbate crowds every other), and wrongly in 3 of the 11 that didn't. It was off by 78 K (16%; +58 K) in 18 lowest reported temperatures of growth, against 47 K for guessing, and by 267 K (50%; +255 K) in 8 of decomposition, or 126 K (24%; +37 K) with graphite, against 86 K. Temperatures outside 50 to 650 °C count as those ends, and without graphite 9 of the 15 precursors didn't decompose below 650 °C. Most of the processes that grew the metal burn the ligands of Ru, Rh or Ir, and none confirms the model's growth from a chloride, or of a silicide or an aluminide. The model also missed our pass mark on published processes for Co, Cu, Ni, Pt, W and four nitrides, with no silicide or aluminide among them. They were listed beforehand, but the model was then changed after runs on closely related cycles, and a few weren't calculated. In rev-vdW-DF2 it grew the metal in 13 of 15 that did (7 if every adsorbate crowds every other, and 4 in RPBE), though two of those were only a Cu precursor's own decomposition. The count stayed at 13 until more of nitrogen's steps were added, which made it 14, but that came after these results had been seen, so the gain is no test. It grew the metal in just 2 of 12 more that had been set aside as poorer tests. It grew a conducting nitride in 2 of 10 that did, and only from 450 °C. Of 28 that gave an oxide, another nitride or nothing, it wrongly grew the conductor in 11 (4 with that crowding), and nothing in 14. With O₂ or O₃ as the only co-reactant, all 12 processes of Co, Cu, Ni and W really gave oxides, but it gave the metal in 7. It was off by a mean 122 K (23% of the absolute temperature; +89 K with its sign) in 11 lowest reported temperatures of growth, most of all on the nitrides, against 79 K for guessing their median. In 11 temperatures of decomposition, many only bounds and none on Cu or Ni, it was off by 264 K (51%; +264 K), or 135 K (26%; +84 K) with graphite, against 66 K. Those figures count as 650 °C the 2 that didn't grow below that, and the 7 that didn't decompose (1 with graphite)."], "members": [{"member": "RuAl(100)", "note": "Any metal from the precursor by itself grows at this compound face's rates, though it would soon cover the face, so such growth may be false. The precursor's carbon has no sink in the model's main runs, so any that stays shuts the face, and limits the growth by assumption. A lack of deposition by the precursor alone, or a window's upper end, is therefore no sign that it's stable. In the other limit, if its carbon can also become graphite with no barrier, which may be too easy, the precursor alone first goes on depositing at 425 °C in rev-vdW-DF2. Only bare C atoms and chains become graphite, so any other fragments can jam the face, and delay that by over 100 K.", "rev-vdW-DF2": 0.0, "r²SCAN+rVV10": 0.0, "optB88-vdW": 0.0, "RPBE": 0.0}, {"member": "RuAl(110)", "note": "Any metal from the precursor by itself grows at this compound face's rates, though it would soon cover the face, so such growth may be false. The precursor's carbon has no sink in the model's main runs, so any that stays shuts the face, and limits the growth by assumption. A lack of deposition by the precursor alone, or a window's upper end, is therefore no sign that it's stable. In the other limit, if its carbon can also become graphite with no barrier, which may be too easy, the precursor alone first goes on depositing at 150 °C in rev-vdW-DF2. Only bare C atoms and chains become graphite, so any other fragments can jam the face, and delay that by over 100 K.", "rev-vdW-DF2": 0.0, "r²SCAN+rVV10": 0.0, "optB88-vdW": 0.0, "RPBE": 0.0}], "agreement": {"margin": 25.0, "all methods but RPBE": {"on_each_member's_sign": {"agree": 0, "disagree": 0, "too_close_to_tell": 2}, "on_each_pair's_order": {"agree": 0, "disagree": 0, "too_close_to_tell": 1}}, "all methods": {"on_each_member's_sign": {"agree": 0, "disagree": 0, "too_close_to_tell": 2}, "on_each_pair's_order": {"agree": 0, "disagree": 0, "too_close_to_tell": 1}}, "r²SCAN+rVV10 against rev-vdW-DF2": {"on_each_member's_sign": {"agree": 0, "disagree": 0, "too_close_to_tell": 2}, "on_each_pair's_order": {"agree": 0, "disagree": 0, "too_close_to_tell": 1}, "mean_difference": 0.0, "mean_absolute_difference_as_percent_of_the_mean_size": null, "mean_absolute_difference_in_changes_between_members_as_percent_of_their_mean_size": null}, "optB88-vdW against rev-vdW-DF2": {"on_each_member's_sign": {"agree": 0, "disagree": 0, "too_close_to_tell": 2}, "on_each_pair's_order": {"agree": 0, "disagree": 0, "too_close_to_tell": 1}, "mean_difference": 0.0, "mean_absolute_difference_as_percent_of_the_mean_size": null, "mean_absolute_difference_in_changes_between_members_as_percent_of_their_mean_size": null}, "RPBE against rev-vdW-DF2": {"on_each_member's_sign": {"agree": 0, "disagree": 0, "too_close_to_tell": 2}, "on_each_pair's_order": {"agree": 0, "disagree": 0, "too_close_to_tell": 1}, "mean_difference": 0.0, "mean_absolute_difference_as_percent_of_the_mean_size": null, "mean_absolute_difference_in_changes_between_members_as_percent_of_their_mean_size": null}}}]}